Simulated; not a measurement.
{"formula": "ZrV2Mo", "space_group": "Immm", "property": "magnetic ground state among collinear orders", "method": {"name": "r²SCAN", "program": "dft", "known_error": "On metals of V to Ni other than oxides and halides in our tests, it told rightly whether a magnet has a net moment or is an antiferromagnet in 82 of 96, made strong magnets' net moments 14% too large on average, and gave moments to 13 of 22 that have no magnetic order. Its competing phases and elements may have used any of our builds. Put on one zero, their energies agreed within 0.13 meV per atom in nine of ten, but about one magnetic run in fifty ended in another state."}, "notes": ["The moments are spins alone, and a site's is that within a sphere whose radius is about 0.4 of its atom's shortest bond.", "Plain r²SCAN's moments in the antiferromagnetic metals that we tested were about right where the measured ones are large, but 1 to 2 μB too high where those are about 2 μB or less. Plain r²SCAN also gives moments, small or large, to many metals that have no magnetic order."], "caution": "Some of these results are doubtful; see the notes after them.", "structure": {"cell": {"a": 3.217, "b": 4.672, "c": 8.894}, "sites": [["Zr", "2a", 0, 0, 0], ["V", "4j", 0.5, 0, 0.272], ["Mo", "2c", 0.5, 0.5, 0]], "relaxed_in": "r²SCAN", "starting_structure": "a guess, made by putting other elements into a structure that a learned potential had relaxed, and scaling its cell"}, "values": {"magnetic_order": "antiferromagnetic", "kind_of_order_is_decided_in_this_method": true, "net_moment_μB_per_formula_unit": 0.0, "site_moments_μB": {"Zr": [0.08, -0.08], "V": [1.38, -1.38], "Mo": [0.43, -0.43]}, "list_of_orders": [{"order": "the ground state's order (spins opposed in all of the V–V pairs at 2.84 Å, none at 4.10 Å and none at 4.74 Å)", "energy_meV_per_magnetic_atom": -14.4}, {"order": "spins opposed in half of the V–V pairs at 2.84 Å, all at 4.10 Å and none at 4.74 Å", "energy_meV_per_magnetic_atom": -12.3}, {"order": "spins opposed in half of the V–V pairs at 2.84 Å, all at 4.10 Å and all at 4.74 Å", "energy_meV_per_magnetic_atom": -7.7}, {"order": "spins opposed in half of the V–V pairs at 2.84 Å, none at 4.10 Å and none at 4.74 Å (1.1 μB on V)", "energy_meV_per_magnetic_atom": -6.0}, {"order": "parallel spins (1.0 μB on V)", "energy_meV_per_magnetic_atom": 0}]}, "ground_state": {"method": "r²SCAN", "program": "dft", "energy_above_hull_meV_per_atom": 171}, "notes_on_the_results": {"notes": ["By their coarse meshes of k-points, the list's energies can be several meV off.", "Spins are opposed in all of the V–V pairs at 2.86 Å and in none at 3.22 Å. The spins form alternating (010) layers, 2.3 Å apart.", "This is the lowest state found from 12 collinear starts. The list's distances and energies, per V, are from rougher runs with fewer k-points, on the structure relaxed from parallel spins. With the two compared states relaxed and with the full k-points, this state lies 25 meV per V below parallel spins. The list leaves out further states, from −5.2 up."]}}